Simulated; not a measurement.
{"reaction": "Si(CH3)3(NHSi(CH3)3) + cyclo[OSiH2OSiH2] → Si(CH3)3(NHSiH2OSiH2OSi(CH3)3)", "site": "cyclo[OSiH2OSiH2] stands for a siloxane ring of two Si. The surface is silica.", "what": "Exchange, which opens the ring. It breaks Si–N and Si–O, and makes Si–O and Si–N.", "about": "In area-selective deposition, unwanted growth often starts at a few sites or flaws of the surface that should stay bare. This is one first reaction at such a site, of a precursor, a fragment of one, an inhibitor, a co-reactant or a by-product. The second reactant is a small molecule that stands for one site of a surface, and its other groups only cap the bonds that would go on into the solid. It's free in the gas, so it lacks the solid's stiffness, crowding and neighbouring sites, and a cap that bends round and binds can set a value or a trend. Each molecule is taken as a monomer, though some dimerise, as many of Al's do. The entropies and rates are those of two free molecules, so they don't give a chance of sticking to a surface. The reaction was listed by rule, so the same pair may react faster in another way, and its molecules may never have been made. A complex may be held by a cap, and needn't be the lowest. Formulas show which atoms were joined at the start, and no multiple bonds.", "method": {"program": "PySCF 2.15.1, in Gaussian basis sets with density fitting. Elements beyond Kr have scalar-relativistic core potentials, and lighter ones no relativity.", "search": "The learned potential OrbMol-v2 searched each molecule's shapes, conformers and spins. It sought the path from random guesses with the bonds half made, and by drawing the free molecules together, and followed each saddle down on both sides. Isomers of one complex are taken to interconvert freely.", "structures": "The lowest few forms of each molecule and the lowest path's saddles were relaxed in ωB97X-D3(BJ), in def2-TZVP with def2-SVP on C and H. So were that path's intermediates, and the reactants' complex and the deepest one where the potential binds them by over 34 kJ/mol, in one whole spin. That functional also gave the harmonic vibrations (by finite differences), the dipoles, the Mayer bond orders and the Hirshfeld charges, whose free atoms are spherical, spin-restricted Hartree–Fock ones.", "energies": "Single points on those structures in def2-TZVPD, with no counterpoise correction. ωB97M-V is the main method, and each molecule has the spin that is lowest in it. Open shells are unrestricted, and so is a singlet saddle, pair's complex or molecule with a partly filled d shell, where ωB97X-D3(BJ) finds that lower. Those states were tested for stability only in that functional, from which the others start. The d⁰ molecules of Cr, Ru and Os were tested too, unless a doubt says otherwise, but are taken as open shells only where all four functionals prefer that by 8 kJ/mol or more, since exact exchange favours it. Other singlet molecules are restricted and untested. r²SCAN has no exact exchange, and usually puts barriers too low. Spin–orbit coupling is left out, but for the levels of free O, OH and halogen atoms, which are from separate first-order PBE0 runs in our DFT code.", "thermal_terms": "Ideal gases at 1 bar, of rigid rotors with unscaled harmonic vibrations, each in one conformer. The entropy of modes under about 100 cm⁻¹ is damped by Grimme's formula. All the methods share these terms.", "rates": "Transition-state theory from the free reactants over each saddle, with Eckart's tunnelling. That is in series with their meeting, as hard spheres 5 Å across, and with the products' parting, by detailed balance with such a meeting (or for a single product, with its falling apart at kT/h). They're forward rates, in the limit of high pressure, with any complex in a steady state. An error of 10 kJ/mol changes one eightfold at 300 °C. The shared entropies' error can be tenfold too, and isn't in the spread."}, "known_errors": ["Against measurements on small molecules, ωB97M-V missed three of our five marks. Its reaction enthalpies are off by 7 kJ/mol on average (8%) in 27 cases with no transition metal, which passed, and by 20 (24%) in 14 with one, which missed. Its 16 rates of abstraction are off threefold on average, which passed. Its 12 other rates are off twentyfold, and their changes between like cases by 106%, which missed. The worst are its only two of transition metals: Ti(NMe2)4 with NH3 is ten million times too slow, for no known reason, and Fe(CO)4 with H2, which changes spin, 20,000 times too fast. Its 20 activation energies are off by 7 kJ/mol (42%), which missed. In that order CCSD(T), which lacks that Ti case, is off by 6%, 16%, elevenfold, eightfold and 21%. Four more cases have no calculated rate. Nearly all the rates are of silanes and germanes, and none is of Mo, W, Ru, Rh or Ir, nor of an exchange between centres, a silylation, an addition to an oxo or a transfer of O.", "In 47 random cases with a rate, most of them small, a separate search from other random starts gave one over ten times higher in 1 (2%), by 300,000 times, and over ten times lower in 2.", "DFT refines only the potential's lowest saddle for a stage, unless that fails. ", "No site's model was checked against a measurement on a surface. So a small difference between two sites may be chance."], "molecules": {"Si(CH3)3(NHSi(CH3)3)": {"spin": "singlet", "reacting_bonds": ["Si–N 1.73 Å, order 1.08"], "charges_e": ["Si +0.42"], "dipole_D": 0.46, "symmetry_number": 2}, "cyclo[OSiH2OSiH2]": {"spin": "singlet", "reacting_bonds": ["Si–O 1.68 Å, order 1.06"], "charges_e": ["Si +0.50"], "dipole_D": 0.0, "symmetry_number": 4}, "Si(CH3)3(NHSiH2OSiH2OSi(CH3)3)": {"spin": "singlet", "reacting_bonds": ["Si–O 1.66 Å, order 1.03", "Si–N 1.71 Å, order 1.16"], "charges_e": ["Si +0.45", "Si +0.44"], "dipole_D": 1.5, "symmetry_number": 1}}, "the_parted_bond_in_the_product": "Si–N 5.20 Å, order 0.00", "reaction_enthalpy_at_298_K_kJ_mol": {"ωB97M-V": -160.7, "PW6B95-D3(BJ)": -157.3, "PBE0-D3(BJ)": -162.1, "r²SCAN-D4": -163.2, "range": "5.9 kJ/mol, 4% of their mean size", "signs": "agree"}, "of_which_zero_point_kJ_mol": 6.2, "reaction_entropy_at_298_K_J_mol_K": -153.9, "ωB97M-V_reaction_free_energy_at_1_bar_kJ_mol": {"100 °C": -101.9, "200 °C": -84.5, "300 °C": -67.0, "400 °C": -49.4}, "paths": [{"whole_spin": "singlet", "tries": 176, "path": "The lowest found. A lower one may exist.", "stages": [{"imaginary_mode_cm-1": "155i", "enthalpy_over_the_free_reactants_at_298_K_kJ_mol": {"ωB97M-V": 39.1, "PW6B95-D3(BJ)": 32.9, "PBE0-D3(BJ)": 36.4, "r²SCAN-D4": 43.4, "range": "10.5 kJ/mol, 28% of their mean size", "signs": "agree"}, "of_which_zero_point_kJ_mol": 13.7, "entropy_at_298_K_J_mol_K": -208.5, "parting": ["Si–N 1.91 Å, order 0.70", "Si–O 2.11 Å, order 0.41"], "forming": ["Si–O 2.05 Å, order 0.46", "Si–N 1.85 Å, order 0.80"], "charge_on_the_first_reactants_atoms_e": 0.22, "structure_Å": "C 0.00 0.00 0.00; H -0.47 0.85 0.51; H 1.05 -0.10 0.32; H 0.02 0.22 -1.08; Si -0.88 -1.63 0.31; C 0.51 -2.78 -0.35; H 0.30 -3.85 -0.29; H 0.78 -2.54 -1.39; H 1.43 -2.60 0.25; C -1.02 -2.25 2.07; H -1.26 -3.33 2.11; H -1.75 -1.71 2.68; H -0.02 -2.15 2.53; N -2.13 -2.27 -0.98; H -1.60 -2.55 -1.81; Si -3.12 -3.75 -0.59; C -1.97 -5.20 -0.32; H -1.30 -5.36 -1.17; H -1.36 -5.10 0.59; H -2.60 -6.10 -0.21; C -4.18 -4.10 -2.07; H -4.69 -5.06 -1.92; H -3.60 -4.17 -3.00; H -4.95 -3.32 -2.21; C -4.18 -3.46 0.91; H -5.02 -2.80 0.67; H -3.63 -3.04 1.76; H -4.59 -4.44 1.21; O -2.57 -0.50 0.56; Si -4.09 -0.01 0.81; H -4.23 1.46 0.99; H -4.82 -0.69 1.91; O -4.62 -0.48 -0.69; Si -3.16 -0.81 -1.43; H -3.64 -1.33 -2.75; H -2.29 0.32 -1.81"}], "lowest_complexes_found": [{"what": "the reactants' complex", "enthalpy_over_the_free_reactants_at_298_K_kJ_mol": {"ωB97M-V": -23.0, "PW6B95-D3(BJ)": -26.7, "PBE0-D3(BJ)": -27.7, "r²SCAN-D4": -21.1, "range": "6.6 kJ/mol, 27% of their mean size", "signs": "agree"}, "entropy_at_298_K_J_mol_K": -182.6, "parting": ["Si–N 1.79 Å, order 0.90", "Si–O 1.71 Å, order 0.97"], "forming": ["Si–O 3.43 Å, order 0.00", "Si–N 2.20 Å, order 0.42"], "charge_on_the_first_reactants_atoms_e": 0.24}]}], "rates": {"°C": [100, 200, 300, 400], "log10_rate_constant_cm3_per_molecule_and_s": {"ωB97M-V": [-22.8, -21.5, -20.6, -20.0], "PW6B95-D3(BJ)": [-21.9, -20.8, -20.1, -19.5], "PBE0-D3(BJ)": [-22.4, -21.2, -20.4, -19.8], "r²SCAN-D4": [-23.4, -22.0, -21.0, -20.3], "range": [1.5, 1.2, 0.9, 0.8]}, "ωB97M-V_log10_chance_per_collision": [-13.3, -12.0, -11.2, -10.6], "ωB97M-V_limited_at_300_°C_by": "a saddle", "ωB97M-V_tunnelling_factor_at_the_highest_saddle": [1.0, 1.0, 1.0, 1.0]}, "run_times": ["search over shapes, conformers and spins, with the learned potential OrbMol-v2, 2 runs (28 to 36 atoms): 100 to 328 s each on 16 vCPUs (AMD EPYC).", "ωB97X-D3(BJ) relaxations and vibrations, and single points in four functionals, in PySCF, 2 runs (8 to 28 atoms): 87 to 2,268 s each on 8 vCPUs (AMD EPYC).", "search over shapes, conformers and spins, with the learned potential OrbMol-v2 (8 atoms): 16 s on 4 vCPUs (AMD EPYC).", "ωB97X-D3(BJ) relaxations and vibrations, and single points in four functionals, in PySCF (36 atoms): 3,210 s on 32 vCPUs (Intel Xeon).", "search for a reaction's path, with the learned potential OrbMol-v2, 2 runs (36 atoms): 1,034 to 1,749 s each on 16 vCPUs (AMD EPYC, Intel Xeon).", "ωB97X-D3(BJ) saddle search and vibrations, and single points in four functionals, in PySCF (36 atoms): 3,698 s on 32 vCPUs (AMD EPYC).", "ωB97X-D3(BJ) relaxation of a complex, its vibrations, and single points in four functionals, in PySCF (36 atoms): 3,475 s on 32 vCPUs (AMD EPYC)."]}